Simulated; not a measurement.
{"property": "local vibrational modes of a defect", "host": "zinc-blende GaP", "formula": "GaP", "defect": "Si on a site of Ga paired with Si on a site of Ga", "symbol": "Si_Ga–Si_Ga", "charge": "+1", "space_group_of_the_host": "F-43m", "series": ["Local modes of Si on a site of Ga paired with another defect, in zinc-blende GaP", "Local modes of Si_Ga–Si_Ga in zinc-blende GaP, by charge", "Local modes of Si_Ga–Si_Ga(+1) across hosts"], "method": "Every value is calculated by DFT, and not measured, in the plane-wave PAW program VASP 6.6.1, and is in the meta-GGA r²SCAN unless it's under another method's name. The cell has 64 sites, on the lattice of r²SCAN in our DFT code, with a shifted 2×2×2 k-mesh, a cutoff of 500 eV and the PAW files Ga_d_GW, P_GW and Si. Its charge has a uniform background, and its forces no correction for that. Each run began with a rough one in PBEsol, from neutral atoms, whose mismatch in charge can set off a BRMIX warning there. The form and spin that it starts from were the lowest at this charge in HSE06, in a search of many sites, shapes and spins in our DFT code, on an earlier build, in which this charge is stable for some Fermi levels. That leaves out states whose carrier spreads into the host's bands. Such a search misses a lower form in about 4% of cases. r²SCAN relaxed that start, and moved each light atom (Si#2 and Si#1) by ±0.02 Å along three axes. The other force constants began as the perfect supercell's in r²SCAN, with guessed springs for new bonds. Those that a local mode needs were then calculated, by further moves along it, until at least 95% of it lay along calculated moves. That analysis is by our own code. To compare methods, r²SCAN, the screened hybrid HSE06 and the GGAs PBEsol and RPBE were each set to relax the defect in a cell of 64 sites with one k-point, and to move it there along the highest of those modes, up to three (only the highest of a degenerate set), allowing for a small change in their shape. All keep that one lattice. Each method's own would change its values. There is no dispersion term, spin–orbit coupling, temperature or zero-point expansion of the lattice.", "lab_check": "For modes of heavier atoms, r²SCAN passed a check against 45 measured lines in semiconductors, with none in an oxide. It found no mode for one. Its harmonic values of the rest were 2.0% off on average and 9% at worst, and its changes between defects in one host were 8% off, with the right sign in 269 of the 270 that were over 3%. HSE06 was about 2% off, and PBEsol and RPBE 3 to 4% too low. Over both H and heavier atoms, 45 isotope shifts were 4.6% off. Most of the measured lines were read in abstracts, reviews and tables, and no mode in a gap of the host's bands was among them.", "known_error": "No larger cell was tried in this host. In silicon, a cell of this size with this k-mesh mostly gave wavenumbers up to 3% lower than one of 216 sites, and another structure for H beside Pt or Ag. Harder PAW files at 950 eV changed 115 defects' modes by 0.5% on average and 7% at most. Moving every atom changed three defects' by at most 0.2%. A mode near a band's edge can count as local in one cell and not in another, and one can be missed if it's weakly localised, above all in a gap, or if it lies mostly on a displaced neighbour. Under 1,000 cm⁻¹ HSE06's values, which come from its forces, are now and then rough. ", "definitions": "A local mode here lies outside the perfect crystal's phonon bands (over 1% above their top, or in a gap and 2.5% clear of them), and has at least 30% of its kinetic energy on the light atoms and their neighbours. The defect's other atoms may have modes of their own, which are given apart, and only where they were calculated and lie over 2% above the bands. The point group is that of the atoms within about 3 Å of the defect, to 0.05 Å. Modes that it makes degenerate are given as one, at their mean, since the cell's shape and its k-points can split them, and can lower the point group too. Wavenumbers are harmonic unless they're called anharmonic, and are for each element's commonest isotope. Whether a mode shows in infrared absorption or Raman scattering isn't calculated. A light atom's force constants and own wavenumbers are with every other atom held, along its three principal axes, and aren't lines of a spectrum. Its quartiles are those of the wavenumbers among which its kinetic energy along that axis is shared once all atoms move. Inside the host's bands these are rough, since they rest mostly on the perfect crystal's force constants, and are no sharp lines. A small v is a vacancy.", "notes": ["In r²SCAN an empty level lies only 0.09 eV above a filled one of the same spin, which can soften its modes too much."], "structure_in_r²SCAN": {"shape": "One Si lies on a 4-fold site of Ga, with 4 P at 2.28 to 2.32 Å. One Si lies on a 4-fold site of Ga, with 4 P at 2.28 to 2.32 Å. Those two atoms are 3.87 Å apart.", "point_group": "C2v", "atoms_Å": {"Si#1": "0.000 0.000 0.000", "Si#2": "0.000 2.735 2.735", "P#3": "-1.312 1.318 -1.321", "P#4": "-1.312 -1.321 1.318", "P#5": "-1.312 1.417 4.056", "P#6": "-1.312 4.056 1.417", "P#7": "1.320 -1.320 -1.320", "P#8": "1.320 4.055 4.055", "P#9": "1.276 1.368 1.367"}, "largest_force_left_eV/Å": 0.008}, "electrons_in_r²SCAN": {"net_spin_μB": 1, "moments_in_the_atoms'_spheres_μB": {"Si#1": 0.05, "Si#2": 0.05}, "least_gap_within_one_spin_at_the_k_point_eV": 0.09, "energies_of_other_net_spins_above_it_unrelaxed_with_64_sites_and_one_k_point_eV": {"3 μB": 2.2}}, "top_of_the_host's_phonon_bands_in_r²SCAN": "398 cm⁻¹, from the force constants of a perfect cell of 216 sites. Those lack the long-range field of the longest longitudinal optical waves, which may lie higher, or in a gap. Without that field a gap among the optical bands can also close, and a mode in it then isn't listed.", "local_modes": [{"r²SCAN_wavenumber_cm⁻¹": 450, "degeneracy": 1, "lies": "13% above the host's phonon bands", "motion": "It's shared by Si#1 and Si#2.", "shares_of_its_kinetic_energy": {"Si#2": 0.31, "Si#1": 0.21, "P#6": 0.14, "P#5": 0.12, "P#4": 0.09, "P#3": 0.09}, "moves_for_a_longest_of_1": {"Si#1": "0.02 0.59 -0.58", "Si#2": "0.04 -0.70 0.71", "P#3": "0.25 -0.30 0.33", "P#4": "-0.27 -0.34 0.28", "P#5": "0.29 0.35 -0.38", "P#6": "-0.33 0.41 -0.36", "P#7": "-0.01 -0.08 0.08", "P#8": "-0.01 0.08 -0.11"}, "changes_of_bonds_with_those_moves": {"Si#2–P#6": 1.47, "Si#2–P#5": -1.39, "Si#1–P#3": -1.17, "Si#1–P#4": 1.21}, "direction_of_Si#2's_move": "2° from a ⟨110⟩ direction", "isotopes_in_r²SCAN": [{"change": "³⁰Si in place of ²⁸Si at Si#2 and Si#1", "wavenumber_cm⁻¹": 443, "shift_cm⁻¹": -7.7}], "by_method_with_64_sites_and_one_k_point_cm⁻¹": {"r²SCAN": 438, "HSE06": 450, "PBEsol": 433, "RPBE": 444}, "methods'_range_as_%_of_their_mean": 3.9}, {"r²SCAN_wavenumber_cm⁻¹": 450, "degeneracy": 1, "lies": "13% above the host's phonon bands", "motion": "It's shared by Si#1 and Si#2.", "shares_of_its_kinetic_energy": {"Si#1": 0.32, "Si#2": 0.22, "P#3": 0.15, "P#4": 0.1, "P#6": 0.1, "P#5": 0.07}, "moves_for_a_longest_of_1": {"Si#1": "0.11 -0.71 0.69", "Si#2": "0.10 -0.58 0.59", "P#3": "-0.34 0.39 -0.39", "P#4": "0.25 0.35 -0.34", "P#5": "0.20 0.28 -0.28", "P#6": "-0.28 0.32 -0.33", "P#7": "-0.04 0.08 -0.05", "P#8": "-0.03 0.03 -0.06", "P#9": "-0.04 0.09 -0.09"}, "changes_of_bonds_with_those_moves": {"Si#2–P#6": 1.27, "Si#2–P#5": -1.06, "Si#1–P#3": 1.53, "Si#1–P#4": -1.29, "Si#1–P#7": -0.11}, "direction_of_Si#1's_move": "6° from a ⟨110⟩ direction", "isotopes_in_r²SCAN": [{"change": "³⁰Si in place of ²⁸Si at Si#2 and Si#1", "wavenumber_cm⁻¹": 442, "shift_cm⁻¹": -8.0}], "by_method_with_64_sites_and_one_k_point_cm⁻¹": {"r²SCAN": 444, "HSE06": 456, "PBEsol": 434, "RPBE": 450}, "methods'_range_as_%_of_their_mean": 5.0}, {"r²SCAN_wavenumber_cm⁻¹": 447, "degeneracy": 1, "lies": "13% above the host's phonon bands", "motion": "It's shared by Si#1 and Si#2.", "shares_of_its_kinetic_energy": {"Si#1": 0.28, "Si#2": 0.27, "P#5": 0.08, "P#4": 0.08, "P#9": 0.06, "P#7": 0.05, "P#3": 0.05, "P#8": 0.05, "P#6": 0.04}, "moves_for_a_longest_of_1": {"Si#1": "0.99 0.00 -0.14", "Si#2": "0.98 0.16 -0.04", "P#3": "-0.34 0.17 -0.13", "P#4": "-0.39 -0.20 0.24", "P#5": "-0.40 -0.25 0.21", "P#6": "-0.32 0.12 -0.15", "P#7": "-0.33 0.17 0.18", "P#8": "-0.33 -0.17 -0.15", "P#9": "-0.44 -0.01 0.02"}, "changes_of_bonds_with_those_moves": {"Si#2–P#6": 0.79, "Si#2–P#5": 1.17, "Si#2–P#8": -1.01, "Si#2–P#9": -0.71, "Si#1–P#3": 0.86, "Si#1–P#4": 1.13, "Si#1–P#7": -1.05, "Si#1–P#9": -0.7}, "direction_of_Si#1's_move": "8° from a ⟨100⟩ direction", "isotopes_in_r²SCAN": [{"change": "³⁰Si in place of ²⁸Si at Si#2 and Si#1", "wavenumber_cm⁻¹": 439, "shift_cm⁻¹": -8.1}], "by_method_with_64_sites_and_one_k_point_cm⁻¹": {"r²SCAN": 452, "HSE06": 462, "PBEsol": 443, "RPBE": 451}, "methods'_range_as_%_of_their_mean": 4.1}, {"r²SCAN_wavenumber_cm⁻¹": 438, "degeneracy": 1, "lies": "10% above the host's phonon bands", "motion": "It's shared by Si#1 and Si#2.", "shares_of_its_kinetic_energy": {"Si#2": 0.26, "Si#1": 0.25, "P#7": 0.1, "P#8": 0.1, "P#5": 0.06, "P#4": 0.06, "P#6": 0.06, "P#3": 0.05}, "moves_for_a_longest_of_1": {"Si#1": "0.80 -0.39 -0.42", "Si#2": "-0.82 -0.41 -0.40", "P#3": "-0.35 0.24 -0.11", "P#4": "-0.36 -0.12 0.25", "P#5": "0.37 0.26 -0.13", "P#6": "0.36 -0.11 0.25", "P#7": "-0.36 0.34 0.33", "P#8": "0.36 0.33 0.34", "P#9": "0.00 0.11 0.11"}, "changes_of_bonds_with_those_moves": {"Si#2–P#6": -0.88, "Si#2–P#5": -0.91, "Si#2–P#8": 1.54, "Si#2–P#9": -0.15, "Si#1–P#3": 0.84, "Si#1–P#4": 0.9, "Si#1–P#7": -1.52, "Si#1–P#9": 0.17}, "direction_of_Si#2's_move": "20° from a ⟨111⟩ direction", "isotopes_in_r²SCAN": [{"change": "³⁰Si in place of ²⁸Si at Si#2 and Si#1", "wavenumber_cm⁻¹": 431, "shift_cm⁻¹": -7.3}]}, {"r²SCAN_wavenumber_cm⁻¹": 406, "degeneracy": 1, "lies": "2% above the host's phonon bands, but so near them that the longest longitudinal optical waves, which the cell lacks, may reach it", "shares_of_its_kinetic_energy": {"Si#2": 0.18, "Si#1": 0.18, "P#9": 0.15, "P#3": 0.06, "P#4": 0.06, "P#6": 0.06, "P#5": 0.06, "P#7": 0.03, "P#8": 0.03}, "moves_for_a_longest_of_1": {"Si#1": "0.54 0.59 0.60", "Si#2": "-0.54 0.60 0.59", "P#3": "-0.45 -0.05 -0.33", "P#4": "-0.43 -0.34 -0.05", "P#5": "0.42 -0.05 -0.34", "P#6": "0.43 -0.33 -0.05", "P#7": "0.14 -0.25 -0.26", "P#8": "-0.14 -0.26 -0.26", "P#9": "0.01 -0.62 -0.60"}, "changes_of_bonds_with_those_moves": {"Si#2–P#6": -0.73, "Si#2–P#5": -0.71, "Si#2–P#8": -0.75, "Si#2–P#9": 1.73, "Si#1–P#3": 0.73, "Si#1–P#4": 0.72, "Si#1–P#7": 0.75, "Si#1–P#9": -1.71}, "isotopes_in_r²SCAN": [{"change": "³⁰Si in place of ²⁸Si at Si#2 and Si#1", "no_value": "It then mixes with other modes, or no longer counts as local."}]}, {"r²SCAN_wavenumber_cm⁻¹": 306, "degeneracy": 1, "lies": "in the gap between the host's phonon bands, from 255 to 329 cm⁻¹", "motion": "It's mostly a motion of other atoms, with under a tenth of its kinetic energy on Si#2 and Si#1.", "shares_of_its_kinetic_energy": {"P#9": 0.35, "P#8": 0.1, "P#7": 0.09, "P#6": 0.06, "P#5": 0.06, "P#4": 0.05, "P#3": 0.04, "Si#2": 0.03, "Si#1": 0.03}, "moves_for_a_longest_of_1": {"Si#1": "0.20 0.14 0.16", "Si#2": "-0.22 0.15 0.15", "P#3": "0.29 -0.03 0.21", "P#4": "0.31 0.22 0.00", "P#5": "-0.32 -0.02 0.24", "P#6": "-0.33 0.24 -0.02", "P#7": "-0.21 0.34 0.33", "P#8": "0.22 0.33 0.35", "P#9": "0.03 -0.71 -0.70"}, "changes_of_bonds_with_those_moves": {"Si#2–P#6": 0.21, "Si#2–P#5": 0.21, "Si#2–P#8": 0.48, "Si#2–P#9": 1.15, "Si#1–P#3": -0.19, "Si#1–P#4": -0.2, "Si#1–P#7": -0.45, "Si#1–P#9": -1.11}, "isotopes_in_r²SCAN": [{"change": "³⁰Si in place of ²⁸Si at Si#2 and Si#1", "wavenumber_cm⁻¹": 305, "shift_cm⁻¹": -0.6}]}], "light_atoms_in_r²SCAN": [{"atom": "Si#2", "neighbours_Å": {"P#6": 2.281, "P#5": 2.281, "P#8": 2.286, "P#9": 2.317}, "principal_axes": [{"axis": "0.01 -0.71 0.71", "force_constant_eV/Å²": 13.2, "own_wavenumber_cm⁻¹": 358, "quartiles_cm⁻¹": [220, 450, 450]}, {"axis": "0.97 0.18 0.17", "force_constant_eV/Å²": 12.6, "own_wavenumber_cm⁻¹": 350, "quartiles_cm⁻¹": [230, 410, 450]}, {"axis": "-0.25 0.68 0.69", "force_constant_eV/Å²": 9.36, "own_wavenumber_cm⁻¹": 302, "quartiles_cm⁻¹": [180, 250, 400]}]}, {"atom": "Si#1", "neighbours_Å": {"P#3": 2.281, "P#4": 2.281, "P#7": 2.286, "P#9": 2.317}, "principal_axes": [{"axis": "0.01 -0.71 0.71", "force_constant_eV/Å²": 13.2, "own_wavenumber_cm⁻¹": 358, "quartiles_cm⁻¹": [220, 450, 450]}, {"axis": "0.97 -0.17 -0.18", "force_constant_eV/Å²": 12.6, "own_wavenumber_cm⁻¹": 350, "quartiles_cm⁻¹": [230, 410, 450]}, {"axis": "0.25 0.69 0.68", "force_constant_eV/Å²": 9.36, "own_wavenumber_cm⁻¹": 302, "quartiles_cm⁻¹": [180, 250, 400]}]}], "bonds_by_method_with_64_sites_and_one_k_point_Å": {"mean from Si#2 to P#6, P#5, P#8 and P#9": {"r²SCAN": 2.289, "HSE06": 2.286, "PBEsol": 2.296, "RPBE": 2.284}, "mean from Si#1 to P#3, P#4, P#7 and P#9": {"r²SCAN": 2.289, "HSE06": 2.286, "PBEsol": 2.295, "RPBE": 2.284}}, "host_crystal": {"primitive_cell_Å": ["2.7260 -2.7260 0.0000", "-2.7260 0.0000 -2.7260", "2.7260 2.7260 0.0000"], "supercell_matrices": {"64 sites": [[-2, -4, -2], [-2, 0, 2], [-2, 0, -2]]}}, "run_times": ["r²SCAN relaxation, force constants and local modes, in VASP, in the small cell, on a 2×2×2 k-mesh (64 atoms): 19,995 s on 32 vCPUs (AMD EPYC).", "r²SCAN relaxation and displacements, in VASP, in the small cell (64 atoms): 1,581 s on 16 vCPUs (AMD EPYC).", "HSE06 relaxation and displacements, in VASP, in the small cell (64 atoms): 3,909 s on 32 vCPUs (AMD EPYC).", "PBEsol relaxation and displacements, in VASP, in the small cell (64 atoms): 676 s on 16 vCPUs (AMD EPYC).", "RPBE relaxation and displacements, in VASP, in the small cell (64 atoms): 753 s on 16 vCPUs (AMD EPYC).", "r²SCAN single point at another spin, in VASP, in the small cell (64 atoms): 198 s on 16 vCPUs (AMD EPYC)."]}